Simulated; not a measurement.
{"series": "Wet etching by OH⁻, with 1 further water molecule: Ga(OH)₂(H₂O) bound to an element of group V", "what_changes": "the group that leaves", "about": "These values are gathered from the members' own records, and the series may have further members that aren't given here. A pair of members is compared in the methods that have both. The methods disagree on it if two put it in opposite orders, each by more than any stated margin, and it's otherwise too close to tell if one is within that margin. Signs are counted likewise. A percentage is null where the mean size is within the margin. Agreement between methods doesn't show that they're right.", "quantities": [{"quantity": "the free-energy barrier at 25 °C, in kJ/mol, as the largest rise from the separate reactants, their complex or an intermediate", "methods_and_checks": ["Each cluster is a free molecule, whose name gives the bond that breaks after a dash, or as atoms 1 and 2 of its SMILES, and one step's rate isn't a film's etch rate. The functionals' values are def2-TZVPD single points by PySCF 2.15.1, in SMD water unless another continuum is named, on B3LYP-D4's structures, which a learned potential proposed, and with B3LYP-D4's vibrations. Any CCSD(T) is Psi4 1.11's DLPNO, with MP2's correction to the basis limit and ωB97M-V's solvation. The separate reactants are the cluster alone, and the etchant with its waters, each at 1 mol/L but for water, which is pure. Every method's barrier is along the path whose top is the lowest found by ωB97M-V, though it may start from a minimum beside that path, and every method's highest free energy is on that same path, which needn't be the lowest by the other methods. These calculations missed their check against measurements. ωB97M-V's barriers are 13 kJ/mol (17%) off on average for molecules in water, and order 49 of 53 clearly different pairs rightly, but its differences are about as far off as the measured ones are large. Against films' etch rates it's 27 kJ/mol (30%) off for Si, Ge and their compounds, and 44 (54%) too low for metals' oxides. It orders only 24 of 35 clear pairs of films rightly, and wrongly makes nitride faster than silica in dilute HF, and Ge slower than Si in H₂O₂.", "A metal starts with at most four neighbours here, fewer than it has in many solids, and so may react far more easily than its film. Its levels include its uptake of water, which is taken to be fast, so they aren't like for like with a nonmetal's. It can take up only the case's own few waters, which it shares with any second metal, so it may still have too few.", "The continuum alone hydrates a small ion too weakly, so with few waters the separate reactants lie too high, by tens of kJ/mol where there are none, and the levels above them are too low. The barrier can still be much higher, with so little water to carry a proton or hydrate the group that leaves.", "Water's own path also runs in such a bath, so a barrier above water's doesn't mean that this etchant slows the step."], "members": [{"member": "Ga(OH)₂(H₂O)–PH₂", "note": "Hydrolysis.", "ωB97M-V": 99.4, "PBE0-D3(BJ)": 102.3, "r²SCAN-D4": 98.6, "LC-ωPBE-D3(BJ)": 107.4, "CCSD(T)": 105.3, "ωB97M-V in C-PCM": 99.9}, {"member": "Ga(OH)₂(H₂O)–AsH₂", "note": "Hydrolysis.", "ωB97M-V": 89.3, "PBE0-D3(BJ)": 93.5, "r²SCAN-D4": 90.5, "LC-ωPBE-D3(BJ)": 94.8, "CCSD(T)": 93.6, "ωB97M-V in C-PCM": 85.4}], "agreement": {"margin": 4.0, "all methods": {"on_each_member's_sign": {"agree": 2, "disagree": 0}, "on_each_pair's_order": {"agree": 1, "disagree": 0}}, "PBE0-D3(BJ) against ωB97M-V": {"on_each_member's_sign": {"agree": 2, "disagree": 0}, "on_each_pair's_order": {"agree": 1, "disagree": 0}, "mean_difference": 3.55, "mean_absolute_difference_as_percent_of_the_mean_size": 3.8, "mean_absolute_difference_in_changes_between_members_as_percent_of_their_mean_size": 12.9}, "r²SCAN-D4 against ωB97M-V": {"on_each_member's_sign": {"agree": 2, "disagree": 0}, "on_each_pair's_order": {"agree": 1, "disagree": 0}, "mean_difference": 0.2, "mean_absolute_difference_as_percent_of_the_mean_size": 1.1, "mean_absolute_difference_in_changes_between_members_as_percent_of_their_mean_size": 19.8}, "LC-ωPBE-D3(BJ) against ωB97M-V": {"on_each_member's_sign": {"agree": 2, "disagree": 0}, "on_each_pair's_order": {"agree": 1, "disagree": 0}, "mean_difference": 6.75, "mean_absolute_difference_as_percent_of_the_mean_size": 7.2, "mean_absolute_difference_in_changes_between_members_as_percent_of_their_mean_size": 24.8}, "CCSD(T) against ωB97M-V": {"on_each_member's_sign": {"agree": 2, "disagree": 0}, "on_each_pair's_order": {"agree": 1, "disagree": 0}, "mean_difference": 5.1, "mean_absolute_difference_as_percent_of_the_mean_size": 5.4, "mean_absolute_difference_in_changes_between_members_as_percent_of_their_mean_size": 15.8}, "ωB97M-V in C-PCM against ωB97M-V": {"on_each_member's_sign": {"agree": 2, "disagree": 0}, "on_each_pair's_order": {"agree": 1, "disagree": 0}, "mean_difference": -1.7, "mean_absolute_difference_as_percent_of_the_mean_size": 2.3, "mean_absolute_difference_in_changes_between_members_as_percent_of_their_mean_size": 43.6}}}, {"quantity": "the path's highest free energy above the separate reactants at 25 °C, in kJ/mol", "methods_and_checks": ["Each cluster is a free molecule, whose name gives the bond that breaks after a dash, or as atoms 1 and 2 of its SMILES, and one step's rate isn't a film's etch rate. The functionals' values are def2-TZVPD single points by PySCF 2.15.1, in SMD water unless another continuum is named, on B3LYP-D4's structures, which a learned potential proposed, and with B3LYP-D4's vibrations. Any CCSD(T) is Psi4 1.11's DLPNO, with MP2's correction to the basis limit and ωB97M-V's solvation. The separate reactants are the cluster alone, and the etchant with its waters, each at 1 mol/L but for water, which is pure. Every method's barrier is along the path whose top is the lowest found by ωB97M-V, though it may start from a minimum beside that path, and every method's highest free energy is on that same path, which needn't be the lowest by the other methods. These calculations missed their check against measurements. ωB97M-V's barriers are 13 kJ/mol (17%) off on average for molecules in water, and order 49 of 53 clearly different pairs rightly, but its differences are about as far off as the measured ones are large. Against films' etch rates it's 27 kJ/mol (30%) off for Si, Ge and their compounds, and 44 (54%) too low for metals' oxides. It orders only 24 of 35 clear pairs of films rightly, and wrongly makes nitride faster than silica in dilute HF, and Ge slower than Si in H₂O₂.", "A metal starts with at most four neighbours here, fewer than it has in many solids, and so may react far more easily than its film. Its levels include its uptake of water, which is taken to be fast, so they aren't like for like with a nonmetal's. It can take up only the case's own few waters, which it shares with any second metal, so it may still have too few.", "The continuum alone hydrates a small ion too weakly, so with few waters the separate reactants lie too high, by tens of kJ/mol where there are none, and the levels above them are too low. The barrier can still be much higher, with so little water to carry a proton or hydrate the group that leaves.", "Water's own path also runs in such a bath, so a barrier above water's doesn't mean that this etchant slows the step."], "members": [{"member": "Ga(OH)₂(H₂O)–PH₂", "ωB97M-V": 24.9, "PBE0-D3(BJ)": 25.6, "r²SCAN-D4": 19.2, "LC-ωPBE-D3(BJ)": 34.2, "CCSD(T)": 27.6, "ωB97M-V in C-PCM": -2.6}, {"member": "Ga(OH)₂(H₂O)–AsH₂", "ωB97M-V": 21.7, "PBE0-D3(BJ)": 23.8, "r²SCAN-D4": 17.8, "LC-ωPBE-D3(BJ)": 28.0, "CCSD(T)": 23.5, "ωB97M-V in C-PCM": -12.3}], "agreement": {"margin": 4.0, "all methods": {"on_each_member's_sign": {"agree": 0, "disagree": 1, "too_close_to_tell": 1}, "on_each_pair's_order": {"agree": 0, "disagree": 0, "too_close_to_tell": 1}}, "PBE0-D3(BJ) against ωB97M-V": {"on_each_member's_sign": {"agree": 2, "disagree": 0}, "on_each_pair's_order": {"agree": 0, "disagree": 0, "too_close_to_tell": 1}, "mean_difference": 1.4, "mean_absolute_difference_as_percent_of_the_mean_size": 6.0, "mean_absolute_difference_in_changes_between_members_as_percent_of_their_mean_size": null}, "r²SCAN-D4 against ωB97M-V": {"on_each_member's_sign": {"agree": 2, "disagree": 0}, "on_each_pair's_order": {"agree": 0, "disagree": 0, "too_close_to_tell": 1}, "mean_difference": -4.8, "mean_absolute_difference_as_percent_of_the_mean_size": 20.6, "mean_absolute_difference_in_changes_between_members_as_percent_of_their_mean_size": null}, "LC-ωPBE-D3(BJ) against ωB97M-V": {"on_each_member's_sign": {"agree": 2, "disagree": 0}, "on_each_pair's_order": {"agree": 0, "disagree": 0, "too_close_to_tell": 1}, "mean_difference": 7.8, "mean_absolute_difference_as_percent_of_the_mean_size": 33.5, "mean_absolute_difference_in_changes_between_members_as_percent_of_their_mean_size": null}, "CCSD(T) against ωB97M-V": {"on_each_member's_sign": {"agree": 2, "disagree": 0}, "on_each_pair's_order": {"agree": 0, "disagree": 0, "too_close_to_tell": 1}, "mean_difference": 2.25, "mean_absolute_difference_as_percent_of_the_mean_size": 9.7, "mean_absolute_difference_in_changes_between_members_as_percent_of_their_mean_size": null}, "ωB97M-V in C-PCM against ωB97M-V": {"on_each_member's_sign": {"agree": 0, "disagree": 1, "too_close_to_tell": 1}, "on_each_pair's_order": {"agree": 0, "disagree": 0, "too_close_to_tell": 1}, "mean_difference": -30.8, "mean_absolute_difference_as_percent_of_the_mean_size": 132.0, "mean_absolute_difference_in_changes_between_members_as_percent_of_their_mean_size": null}}}]}